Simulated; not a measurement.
{"series": "Local modes of B_Si–C_Si(0) across hosts", "what_changes": "the host", "about": "These values are gathered from the members' own records, and the series may have further members that aren't given here. A pair of members is compared in the methods that have both. The methods disagree on it if two put it in opposite orders, each by more than any stated margin, and it's otherwise too close to tell if one is within that margin. Signs are counted likewise. A percentage is null where the mean size is within the margin. Agreement between methods doesn't show that they're right.", "quantities": [{"quantity": "the harmonic wavenumber of the highest local vibrational mode of the defect's light atoms and their neighbours, in cm⁻¹", "methods_and_checks": ["Plane-wave PAW DFT in VASP, by finite displacements, in cells of 64 to 224 sites. Each method relaxes the defect itself, on one fixed lattice. A mode counts as local only outside the host's phonon bands, so a defect with none may still vibrate faster than one whose mode lies in a gap between them. Another method's value is for the mode that is highest in r²SCAN, though it may not be that method's own highest. It's r²SCAN's value times their ratio, which may be from a smaller cell or fewer k-points. A small v is a vacancy. For modes of heavier atoms, r²SCAN passed a check against 45 measured lines in semiconductors, with none in an oxide. It found no mode for one. Its harmonic values of the rest were 2.0% off on average and 9% at worst, and its changes between defects in one host were 8% off, with the right sign in 269 of the 270 that were over 3%. HSE06 was about 2% off, and PBEsol and RPBE 3 to 4% too low."], "members": [{"member": "3C-SiC", "note": "In r²SCAN it lies in the gap between the host's phonon bands, from 644 to 743 cm⁻¹. It's mostly a motion of the atoms about the light ones.", "r²SCAN": 715.0, "HSE06": 722.0, "PBEsol": 707.0, "RPBE": 712.0}, {"member": "4H-SiC", "note": "In r²SCAN it lies in the gap between the host's phonon bands, from 627 to 740 cm⁻¹. It's mostly a motion of the atoms about the light ones.", "r²SCAN": 711.0, "HSE06": 730.0, "PBEsol": 718.0, "RPBE": 715.0}, {"member": "α-quartz SiO₂", "note": "In r²SCAN it lies 46% above the host's phonon bands. The light atom with the largest share is C (64%), which is nearest to O at 1.20 Å and O at 1.34 Å.", "r²SCAN": 1785.0, "HSE06": 1842.0, "PBEsol": 1701.0, "RPBE": 1720.0}, {"member": "β-Si₃N₄", "note": "In r²SCAN it lies 21% above the host's phonon bands. The light atom with the largest share is C (60%), which is nearest to N at 1.34 Å and N at 1.42 Å.", "r²SCAN": 1353.0, "HSE06": 1379.0, "PBEsol": 1327.0, "RPBE": 1327.0}], "agreement": {"margin": 10.0, "all methods": {"on_each_member's_sign": {"agree": 4, "disagree": 0}, "on_each_pair's_order": {"agree": 5, "disagree": 0, "too_close_to_tell": 1}}, "HSE06 against r²SCAN": {"on_each_member's_sign": {"agree": 4, "disagree": 0}, "on_each_pair's_order": {"agree": 5, "disagree": 0, "too_close_to_tell": 1}, "mean_difference": 27.2, "mean_absolute_difference_as_percent_of_the_mean_size": 2.4, "mean_absolute_difference_in_changes_between_members_as_percent_of_their_mean_size": 4.1}, "PBEsol against r²SCAN": {"on_each_member's_sign": {"agree": 4, "disagree": 0}, "on_each_pair's_order": {"agree": 5, "disagree": 0, "too_close_to_tell": 1}, "mean_difference": -27.8, "mean_absolute_difference_as_percent_of_the_mean_size": 2.7, "mean_absolute_difference_in_changes_between_members_as_percent_of_their_mean_size": 7.5}, "RPBE against r²SCAN": {"on_each_member's_sign": {"agree": 4, "disagree": 0}, "on_each_pair's_order": {"agree": 5, "disagree": 0, "too_close_to_tell": 1}, "mean_difference": -22.5, "mean_absolute_difference_as_percent_of_the_mean_size": 2.1, "mean_absolute_difference_in_changes_between_members_as_percent_of_their_mean_size": 6.0}}}]}